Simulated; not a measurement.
{"series": "Thermal ALD from Mo(C6H6)2 and O2", "what_changes": "the film or its face", "about": "These values are gathered from the members' own records, and the series may have further members that aren't given here. A pair of members is compared in the methods that have both. The methods disagree on it if two put it in opposite orders, each by more than any stated margin, and it's otherwise too close to tell if one is within that margin. Signs are counted likewise. A percentage is null where the mean size is within the margin. Agreement between methods doesn't show that they're right.", "quantities": [{"quantity": "the lowest temperature at which the film grows, limited or not, in K", "methods_and_checks": ["Our own mean-field simulations of thermal ALD on one face of the film, every 25 °C from 50 to 650 °C, with rate constants from plane-wave DFT: rev-vdW-DF2's structures and vibrations, and each functional's single points. Doses are 10 Pa of the precursor for 2 s and 100 Pa of each co-reactant for 10 s. optB88-vdW is close kin to rev-vdW-DF2, and RPBE has no dispersion, which can give a molecule a false barrier to landing. The model has only the film's own surface and buries free carbon only where a quantity says so, so it can miss the decomposition that ends a real window. It assumes that by-products never return, so that an uphill cycle can run, that a dose of Si or B limits itself, and that just one layer of a compound film can react in a cycle, and mixes freely. It also assumes that H and a co-reactant's own species don't crowd the precursor's, though in DFT's layers they do. Many windows rest on that, so a note gives rev-vdW-DF2's value with shared crowding where it differs. Each cycle has its own list of steps, whose choice can change a carbon-bearing precursor's growth hundreds of times, and decide whether there is any. A full layer can jam, since a step's products need their whole size in it, which can give a false lack of growth. Growth can be very sensitive to those sizes: making one residue 7% smaller cut one cycle's a hundredfold, and giving fragments that differ only in H their own sizes, in place of one, moved some onsets by over 200 K, in several functionals alike. Growth counts as the film's where it's near its composition, the precursor doesn't go on depositing with its residues, and no one foreign solid stays favoured, with over one atom a nm² of its foreign elements on the face, through all the doses (in unlimited growth, the precursor's) of the last cycle, or of most of the last ones where they swing. One usually is after some dose, so a real film may be impure. Growth doesn't count as self-limited where a longer dose of the precursor, or of a co-reactant with Al or Zn, was found to raise the deposit steeply, to several layers. All four functionals put every checked deposition from a halide, a carbonyl or RuO4 too far uphill, by about half of its enthalpy's mean size, so a lack of growth, or etching, may be false even where they agree. This model missed our pass mark against published processes (70% of each outcome right, and temperatures within 50 K, better than guessing their median and 75% in order). So did an earlier version, whose cases guided its changes. It ran at its own doses, on flat faces, and is fitted to no case, but wasn't built blind to any. Growth counted, self-limited or not, at any temperature that the paper tried, unless one foreign solid stayed favoured. The figures are rev-vdW-DF2's. Its new cases are too few for a pass. Of 6 processes that grew the metal, it grew it in 3, but all of those are just old cases with one more dose. In 6 that grew an oxide or a nitride, it grew no metal, but nothing else either. For 7 precursors, its temperatures of decomposition were a mean 219 K from the published ones (42% of the absolute temperature; +162 K with its sign), or 120 K (23%; +40 K) if their carbon can become graphite, against 85 K for guessing their median. Many of the published ones are only upper bounds, and one is disputed. On the old cases, which are no test of the changes, it grew the metal in 19 of the 24 that did (RPBE in 4, and rev-vdW-DF2 in 2 if every adsorbate crowds every other), and wrongly in 3 of the 11 that didn't. It was off by 78 K (16%; +58 K) in 18 lowest reported temperatures of growth, against 47 K for guessing, and by 267 K (50%; +255 K) in 8 of decomposition, or 126 K (24%; +37 K) with graphite, against 86 K. Temperatures outside 50 to 650 °C count as those ends, and without graphite 9 of the 15 precursors didn't decompose below 650 °C. Most of the processes that grew the metal burn the ligands of Ru, Rh or Ir, and none confirms the model's growth from a chloride, or of a silicide or an aluminide. The model also missed our pass mark on published processes for Co, Cu, Ni, Pt, W and four nitrides, with no silicide or aluminide among them. They were listed beforehand, but the model was then changed after runs on closely related cycles, and a few weren't calculated. In rev-vdW-DF2 it grew the metal in 13 of 15 that did (7 if every adsorbate crowds every other, and 4 in RPBE), though two of those were only a Cu precursor's own decomposition. The count stayed at 13 until more of nitrogen's steps were added, which made it 14, but that came after these results had been seen, so the gain is no test. It grew the metal in just 2 of 12 more that had been set aside as poorer tests. It grew a conducting nitride in 2 of 10 that did, and only from 450 °C. Of 28 that gave an oxide, another nitride or nothing, it wrongly grew the conductor in 11 (4 with that crowding), and nothing in 14. With O₂ or O₃ as the only co-reactant, all 12 processes of Co, Cu, Ni and W really gave oxides, but it gave the metal in 7. It was off by a mean 122 K (23% of the absolute temperature; +89 K with its sign) in 11 lowest reported temperatures of growth, most of all on the nitrides, against 79 K for guessing their median. In 11 temperatures of decomposition, many only bounds and none on Cu or Ni, it was off by 264 K (51%; +264 K), or 135 K (26%; +84 K) with graphite, against 66 K. Those figures count as 650 °C the 2 that didn't grow below that, and the 7 that didn't decompose (1 with graphite)."], "members": [{"member": "Mo(110)", "note": "None up to 923 K in rev-vdW-DF2, r²SCAN+rVV10, optB88-vdW and RPBE. How much of it would form wasn't calculated. With O2 or O3 alone, all 12 checked published processes of Co, Cu, Ni and W gave oxides, which can't grow in these cycles, so the growth of metallic Mo is probably false. The precursor's carbon has no sink in the model's main runs, so any that stays shuts the face, and limits the growth by assumption. A lack of deposition by the precursor alone, or a window's upper end, is therefore no sign that it's stable. In the other limit, if its carbon can also become graphite with no barrier, which may be too easy, the precursor alone first goes on depositing at 150 °C in rev-vdW-DF2. Only bare C atoms and chains become graphite, so any other fragments can jam the face, and delay that by over 100 K. Growth counts as self-limited at 525 to 650 °C in rev-vdW-DF2; 575 to 650 °C in r²SCAN+rVV10, though it's unlimited at a lower temperature. Only thresholds tell the two apart, so it may still rise in step with the dose. Growth counts as self-limited at 325 to 400 °C in RPBE, but may not be saturated, since at up to 100 K less the deposit rises steeply with a longer dose. Near or below the simulated amounts of O*, DFT's layers rebuild the face or react, so their saturation is unsure, and a real face may go on reacting."}, {"member": "Mo(111)", "note": "None up to 923 K in RPBE. With shared crowding, none. How much of it would form wasn't calculated. At 350 °C rev-vdW-DF2 favours solid C after Mo(C6H6)2, by 0.58 eV an atom; and MoO2 after O2, by 1.55 eV an atom. The model keeps such atoms on top, for another dose to remove, so a real film may be less pure, or that solid. With O2 or O3 alone, all 12 checked published processes of Co, Cu, Ni and W gave oxides, which can't grow in these cycles, so the growth of metallic Mo is probably false. The precursor's carbon has no sink in the model's main runs, so any that stays shuts the face, and limits the growth by assumption. A lack of deposition by the precursor alone, or a window's upper end, is therefore no sign that it's stable. In the other limit, if its carbon can also become graphite with no barrier, which may be too easy, the precursor alone first goes on depositing at 250 °C in rev-vdW-DF2. Only bare C atoms and chains become graphite, so any other fragments can jam the face, and delay that by over 100 K. MoO3 leaves as fast as its vapour pressure in the model allows at 625 to 650 °C in rev-vdW-DF2; 350 °C in RPBE. That rate is an upper bound, and the pressure can be several powers of ten off, so any etching, onset or end of growth there is unsure. Up to 400 °C the film is etched as MoO3 in only some functionals (350 °C in RPBE), so that may be their error. At 350 °C that gas's vapour pressure is about 1e-16 Pa in rev-vdW-DF2, 1e-20 Pa in r²SCAN+rVV10, 1e-17 Pa in optB88-vdW and 1e-5 Pa in RPBE. Near or below the simulated amounts of O*, DFT's layers rebuild the face or react, so their saturation is unsure, and a real face may go on reacting."}, {"member": "Mo(321)", "note": "With shared crowding, none. At 375 °C rev-vdW-DF2 favours solid C after Mo(C6H6)2, by 0.42 eV an atom; and MoO2 after O2, by 1.53 eV an atom. The model keeps such atoms on top, for another dose to remove, so a real film may be less pure, or that solid. With O2 or O3 alone, all 12 checked published processes of Co, Cu, Ni and W gave oxides, which can't grow in these cycles, so the growth of metallic Mo is probably false. In the model all sites are alike, and each fragment and top has the best place that was found, so on this face every site can act as the step's edge, and the terraces have no paths of their own. As the precursor lands, a ligand already lets go of much of its hold on the metal, so its binding includes that, and its first barriers aren't those of the whole molecule. Whether a search finds such a form is partly chance, and can make similar precursors' binding differ by over 2 eV. The precursor's carbon has no sink in the model's main runs, so any that stays shuts the face, and limits the growth by assumption. A lack of deposition by the precursor alone, or a window's upper end, is therefore no sign that it's stable. In the other limit, if its carbon can also become graphite with no barrier, which may be too easy, the precursor alone first goes on depositing at 150 °C in rev-vdW-DF2. Only bare C atoms and chains become graphite, so any other fragments can jam the face, and delay that by over 100 K. MoO3 leaves as fast as its vapour pressure in the model allows at 300 to 350 °C in RPBE. That rate is an upper bound, and the pressure can be several powers of ten off, so any etching, onset or end of growth there is unsure. Near or below the simulated amounts of C* and O*, DFT's layers rebuild the face or react, so their saturation is unsure, and a real face may go on reacting.", "r²SCAN+rVV10": 673.0, "optB88-vdW": 648.0}]}, {"quantity": "the lowest temperature at which the precursor by itself goes on depositing its metal, or a carbide, nitride, oxide or phosphide of it, in K", "methods_and_checks": ["Our own mean-field simulations of thermal ALD on one face of the film, every 25 °C from 50 to 650 °C, with rate constants from plane-wave DFT: rev-vdW-DF2's structures and vibrations, and each functional's single points. Doses are 10 Pa of the precursor for 2 s and 100 Pa of each co-reactant for 10 s. optB88-vdW is close kin to rev-vdW-DF2, and RPBE has no dispersion, which can give a molecule a false barrier to landing. The model has only the film's own surface and buries free carbon only where a quantity says so, so it can miss the decomposition that ends a real window. It assumes that by-products never return, so that an uphill cycle can run, that a dose of Si or B limits itself, and that just one layer of a compound film can react in a cycle, and mixes freely. It also assumes that H and a co-reactant's own species don't crowd the precursor's, though in DFT's layers they do. Many windows rest on that, so a note gives rev-vdW-DF2's value with shared crowding where it differs. Each cycle has its own list of steps, whose choice can change a carbon-bearing precursor's growth hundreds of times, and decide whether there is any. A full layer can jam, since a step's products need their whole size in it, which can give a false lack of growth. Growth can be very sensitive to those sizes: making one residue 7% smaller cut one cycle's a hundredfold, and giving fragments that differ only in H their own sizes, in place of one, moved some onsets by over 200 K, in several functionals alike. Growth counts as the film's where it's near its composition, the precursor doesn't go on depositing with its residues, and no one foreign solid stays favoured, with over one atom a nm² of its foreign elements on the face, through all the doses (in unlimited growth, the precursor's) of the last cycle, or of most of the last ones where they swing. One usually is after some dose, so a real film may be impure. Growth doesn't count as self-limited where a longer dose of the precursor, or of a co-reactant with Al or Zn, was found to raise the deposit steeply, to several layers. All four functionals put every checked deposition from a halide, a carbonyl or RuO4 too far uphill, by about half of its enthalpy's mean size, so a lack of growth, or etching, may be false even where they agree. This model missed our pass mark against published processes (70% of each outcome right, and temperatures within 50 K, better than guessing their median and 75% in order). So did an earlier version, whose cases guided its changes. It ran at its own doses, on flat faces, and is fitted to no case, but wasn't built blind to any. Growth counted, self-limited or not, at any temperature that the paper tried, unless one foreign solid stayed favoured. The figures are rev-vdW-DF2's. Its new cases are too few for a pass. Of 6 processes that grew the metal, it grew it in 3, but all of those are just old cases with one more dose. In 6 that grew an oxide or a nitride, it grew no metal, but nothing else either. For 7 precursors, its temperatures of decomposition were a mean 219 K from the published ones (42% of the absolute temperature; +162 K with its sign), or 120 K (23%; +40 K) if their carbon can become graphite, against 85 K for guessing their median. Many of the published ones are only upper bounds, and one is disputed. On the old cases, which are no test of the changes, it grew the metal in 19 of the 24 that did (RPBE in 4, and rev-vdW-DF2 in 2 if every adsorbate crowds every other), and wrongly in 3 of the 11 that didn't. It was off by 78 K (16%; +58 K) in 18 lowest reported temperatures of growth, against 47 K for guessing, and by 267 K (50%; +255 K) in 8 of decomposition, or 126 K (24%; +37 K) with graphite, against 86 K. Temperatures outside 50 to 650 °C count as those ends, and without graphite 9 of the 15 precursors didn't decompose below 650 °C. Most of the processes that grew the metal burn the ligands of Ru, Rh or Ir, and none confirms the model's growth from a chloride, or of a silicide or an aluminide. The model also missed our pass mark on published processes for Co, Cu, Ni, Pt, W and four nitrides, with no silicide or aluminide among them. They were listed beforehand, but the model was then changed after runs on closely related cycles, and a few weren't calculated. In rev-vdW-DF2 it grew the metal in 13 of 15 that did (7 if every adsorbate crowds every other, and 4 in RPBE), though two of those were only a Cu precursor's own decomposition. The count stayed at 13 until more of nitrogen's steps were added, which made it 14, but that came after these results had been seen, so the gain is no test. It grew the metal in just 2 of 12 more that had been set aside as poorer tests. It grew a conducting nitride in 2 of 10 that did, and only from 450 °C. Of 28 that gave an oxide, another nitride or nothing, it wrongly grew the conductor in 11 (4 with that crowding), and nothing in 14. With O₂ or O₃ as the only co-reactant, all 12 processes of Co, Cu, Ni and W really gave oxides, but it gave the metal in 7. It was off by a mean 122 K (23% of the absolute temperature; +89 K with its sign) in 11 lowest reported temperatures of growth, most of all on the nitrides, against 79 K for guessing their median. In 11 temperatures of decomposition, many only bounds and none on Cu or Ni, it was off by 264 K (51%; +264 K), or 135 K (26%; +84 K) with graphite, against 66 K. Those figures count as 650 °C the 2 that didn't grow below that, and the 7 that didn't decompose (1 with graphite)."], "members": [{"member": "Mo(110)", "note": "Perhaps lower in RPBE. The precursor's carbon has no sink in the model's main runs, so any that stays shuts the face, and limits the growth by assumption. A lack of deposition by the precursor alone, or a window's upper end, is therefore no sign that it's stable. In the other limit, if its carbon can also become graphite with no barrier, which may be too easy, the precursor alone first goes on depositing at 150 °C in rev-vdW-DF2. Only bare C atoms and chains become graphite, so any other fragments can jam the face, and delay that by over 100 K."}, {"member": "Mo(111)", "note": "No temperature can be given in rev-vdW-DF2, r²SCAN+rVV10, optB88-vdW and RPBE. The precursor's carbon has no sink in the model's main runs, so any that stays shuts the face, and limits the growth by assumption. A lack of deposition by the precursor alone, or a window's upper end, is therefore no sign that it's stable. In the other limit, if its carbon can also become graphite with no barrier, which may be too easy, the precursor alone first goes on depositing at 250 °C in rev-vdW-DF2. Only bare C atoms and chains become graphite, so any other fragments can jam the face, and delay that by over 100 K."}, {"member": "Mo(321)", "note": "No temperature can be given in rev-vdW-DF2 and r²SCAN+rVV10. In the model all sites are alike, and each fragment and top has the best place that was found, so on this face every site can act as the step's edge, and the terraces have no paths of their own. As the precursor lands, a ligand already lets go of much of its hold on the metal, so its binding includes that, and its first barriers aren't those of the whole molecule. Whether a search finds such a form is partly chance, and can make similar precursors' binding differ by over 2 eV. The precursor's carbon has no sink in the model's main runs, so any that stays shuts the face, and limits the growth by assumption. A lack of deposition by the precursor alone, or a window's upper end, is therefore no sign that it's stable. In the other limit, if its carbon can also become graphite with no barrier, which may be too easy, the precursor alone first goes on depositing at 150 °C in rev-vdW-DF2. Only bare C atoms and chains become graphite, so any other fragments can jam the face, and delay that by over 100 K. Near or below the simulated amounts of C*, DFT's layers rebuild the face or react, so their saturation is unsure, and a real face may go on reacting."}]}, {"quantity": "the lowest temperature at which one dose of the precursor by itself leaves a C atom a nm² in broken ligands, in K", "methods_and_checks": ["Our own mean-field simulations of thermal ALD on one face of the film, every 25 °C from 50 to 650 °C, with rate constants from plane-wave DFT: rev-vdW-DF2's structures and vibrations, and each functional's single points. Doses are 10 Pa of the precursor for 2 s and 100 Pa of each co-reactant for 10 s. optB88-vdW is close kin to rev-vdW-DF2, and RPBE has no dispersion, which can give a molecule a false barrier to landing. The model has only the film's own surface and buries free carbon only where a quantity says so, so it can miss the decomposition that ends a real window. It assumes that by-products never return, so that an uphill cycle can run, that a dose of Si or B limits itself, and that just one layer of a compound film can react in a cycle, and mixes freely. It also assumes that H and a co-reactant's own species don't crowd the precursor's, though in DFT's layers they do. Many windows rest on that, so a note gives rev-vdW-DF2's value with shared crowding where it differs. Each cycle has its own list of steps, whose choice can change a carbon-bearing precursor's growth hundreds of times, and decide whether there is any. A full layer can jam, since a step's products need their whole size in it, which can give a false lack of growth. Growth can be very sensitive to those sizes: making one residue 7% smaller cut one cycle's a hundredfold, and giving fragments that differ only in H their own sizes, in place of one, moved some onsets by over 200 K, in several functionals alike. Growth counts as the film's where it's near its composition, the precursor doesn't go on depositing with its residues, and no one foreign solid stays favoured, with over one atom a nm² of its foreign elements on the face, through all the doses (in unlimited growth, the precursor's) of the last cycle, or of most of the last ones where they swing. One usually is after some dose, so a real film may be impure. Growth doesn't count as self-limited where a longer dose of the precursor, or of a co-reactant with Al or Zn, was found to raise the deposit steeply, to several layers. All four functionals put every checked deposition from a halide, a carbonyl or RuO4 too far uphill, by about half of its enthalpy's mean size, so a lack of growth, or etching, may be false even where they agree. This model missed our pass mark against published processes (70% of each outcome right, and temperatures within 50 K, better than guessing their median and 75% in order). So did an earlier version, whose cases guided its changes. It ran at its own doses, on flat faces, and is fitted to no case, but wasn't built blind to any. Growth counted, self-limited or not, at any temperature that the paper tried, unless one foreign solid stayed favoured. The figures are rev-vdW-DF2's. Its new cases are too few for a pass. Of 6 processes that grew the metal, it grew it in 3, but all of those are just old cases with one more dose. In 6 that grew an oxide or a nitride, it grew no metal, but nothing else either. For 7 precursors, its temperatures of decomposition were a mean 219 K from the published ones (42% of the absolute temperature; +162 K with its sign), or 120 K (23%; +40 K) if their carbon can become graphite, against 85 K for guessing their median. Many of the published ones are only upper bounds, and one is disputed. On the old cases, which are no test of the changes, it grew the metal in 19 of the 24 that did (RPBE in 4, and rev-vdW-DF2 in 2 if every adsorbate crowds every other), and wrongly in 3 of the 11 that didn't. It was off by 78 K (16%; +58 K) in 18 lowest reported temperatures of growth, against 47 K for guessing, and by 267 K (50%; +255 K) in 8 of decomposition, or 126 K (24%; +37 K) with graphite, against 86 K. Temperatures outside 50 to 650 °C count as those ends, and without graphite 9 of the 15 precursors didn't decompose below 650 °C. Most of the processes that grew the metal burn the ligands of Ru, Rh or Ir, and none confirms the model's growth from a chloride, or of a silicide or an aluminide. The model also missed our pass mark on published processes for Co, Cu, Ni, Pt, W and four nitrides, with no silicide or aluminide among them. They were listed beforehand, but the model was then changed after runs on closely related cycles, and a few weren't calculated. In rev-vdW-DF2 it grew the metal in 13 of 15 that did (7 if every adsorbate crowds every other, and 4 in RPBE), though two of those were only a Cu precursor's own decomposition. The count stayed at 13 until more of nitrogen's steps were added, which made it 14, but that came after these results had been seen, so the gain is no test. It grew the metal in just 2 of 12 more that had been set aside as poorer tests. It grew a conducting nitride in 2 of 10 that did, and only from 450 °C. Of 28 that gave an oxide, another nitride or nothing, it wrongly grew the conductor in 11 (4 with that crowding), and nothing in 14. With O₂ or O₃ as the only co-reactant, all 12 processes of Co, Cu, Ni and W really gave oxides, but it gave the metal in 7. It was off by a mean 122 K (23% of the absolute temperature; +89 K with its sign) in 11 lowest reported temperatures of growth, most of all on the nitrides, against 79 K for guessing their median. In 11 temperatures of decomposition, many only bounds and none on Cu or Ni, it was off by 264 K (51%; +264 K), or 135 K (26%; +84 K) with graphite, against 66 K. Those figures count as 650 °C the 2 that didn't grow below that, and the 7 that didn't decompose (1 with graphite)."], "members": [{"member": "Mo(110)", "note": "Perhaps lower in rev-vdW-DF2, r²SCAN+rVV10, optB88-vdW and RPBE. The precursor's carbon has no sink in the model's main runs, so any that stays shuts the face, and limits the growth by assumption. A lack of deposition by the precursor alone, or a window's upper end, is therefore no sign that it's stable. In the other limit, if its carbon can also become graphite with no barrier, which may be too easy, the precursor alone first goes on depositing at 150 °C in rev-vdW-DF2. Only bare C atoms and chains become graphite, so any other fragments can jam the face, and delay that by over 100 K."}, {"member": "Mo(111)", "note": "None up to 923 K in RPBE. Perhaps lower in rev-vdW-DF2, r²SCAN+rVV10 and optB88-vdW. The precursor's carbon has no sink in the model's main runs, so any that stays shuts the face, and limits the growth by assumption. A lack of deposition by the precursor alone, or a window's upper end, is therefore no sign that it's stable. In the other limit, if its carbon can also become graphite with no barrier, which may be too easy, the precursor alone first goes on depositing at 250 °C in rev-vdW-DF2. Only bare C atoms and chains become graphite, so any other fragments can jam the face, and delay that by over 100 K."}, {"member": "Mo(321)", "note": "Perhaps lower in rev-vdW-DF2, r²SCAN+rVV10, optB88-vdW and RPBE. In the model all sites are alike, and each fragment and top has the best place that was found, so on this face every site can act as the step's edge, and the terraces have no paths of their own. As the precursor lands, a ligand already lets go of much of its hold on the metal, so its binding includes that, and its first barriers aren't those of the whole molecule. Whether a search finds such a form is partly chance, and can make similar precursors' binding differ by over 2 eV. The precursor's carbon has no sink in the model's main runs, so any that stays shuts the face, and limits the growth by assumption. A lack of deposition by the precursor alone, or a window's upper end, is therefore no sign that it's stable. In the other limit, if its carbon can also become graphite with no barrier, which may be too easy, the precursor alone first goes on depositing at 150 °C in rev-vdW-DF2. Only bare C atoms and chains become graphite, so any other fragments can jam the face, and delay that by over 100 K. Near or below the simulated amounts of C*, DFT's layers rebuild the face or react, so their saturation is unsure, and a real face may go on reacting."}]}, {"quantity": "the lowest temperature at which the precursor by itself goes on depositing if its carbon can also become graphite with no barrier, in K", "methods_and_checks": ["Our own mean-field simulations of thermal ALD on one face of the film, every 25 °C from 50 to 650 °C, with rate constants from plane-wave DFT: rev-vdW-DF2's structures and vibrations, and each functional's single points. Doses are 10 Pa of the precursor for 2 s and 100 Pa of each co-reactant for 10 s. optB88-vdW is close kin to rev-vdW-DF2, and RPBE has no dispersion, which can give a molecule a false barrier to landing. The model has only the film's own surface and buries free carbon only where a quantity says so, so it can miss the decomposition that ends a real window. It assumes that by-products never return, so that an uphill cycle can run, that a dose of Si or B limits itself, and that just one layer of a compound film can react in a cycle, and mixes freely. It also assumes that H and a co-reactant's own species don't crowd the precursor's, though in DFT's layers they do. Many windows rest on that, so a note gives rev-vdW-DF2's value with shared crowding where it differs. Each cycle has its own list of steps, whose choice can change a carbon-bearing precursor's growth hundreds of times, and decide whether there is any. A full layer can jam, since a step's products need their whole size in it, which can give a false lack of growth. Growth can be very sensitive to those sizes: making one residue 7% smaller cut one cycle's a hundredfold, and giving fragments that differ only in H their own sizes, in place of one, moved some onsets by over 200 K, in several functionals alike. Growth counts as the film's where it's near its composition, the precursor doesn't go on depositing with its residues, and no one foreign solid stays favoured, with over one atom a nm² of its foreign elements on the face, through all the doses (in unlimited growth, the precursor's) of the last cycle, or of most of the last ones where they swing. One usually is after some dose, so a real film may be impure. Growth doesn't count as self-limited where a longer dose of the precursor, or of a co-reactant with Al or Zn, was found to raise the deposit steeply, to several layers. All four functionals put every checked deposition from a halide, a carbonyl or RuO4 too far uphill, by about half of its enthalpy's mean size, so a lack of growth, or etching, may be false even where they agree. This model missed our pass mark against published processes (70% of each outcome right, and temperatures within 50 K, better than guessing their median and 75% in order). So did an earlier version, whose cases guided its changes. It ran at its own doses, on flat faces, and is fitted to no case, but wasn't built blind to any. Growth counted, self-limited or not, at any temperature that the paper tried, unless one foreign solid stayed favoured. The figures are rev-vdW-DF2's. Its new cases are too few for a pass. Of 6 processes that grew the metal, it grew it in 3, but all of those are just old cases with one more dose. In 6 that grew an oxide or a nitride, it grew no metal, but nothing else either. For 7 precursors, its temperatures of decomposition were a mean 219 K from the published ones (42% of the absolute temperature; +162 K with its sign), or 120 K (23%; +40 K) if their carbon can become graphite, against 85 K for guessing their median. Many of the published ones are only upper bounds, and one is disputed. On the old cases, which are no test of the changes, it grew the metal in 19 of the 24 that did (RPBE in 4, and rev-vdW-DF2 in 2 if every adsorbate crowds every other), and wrongly in 3 of the 11 that didn't. It was off by 78 K (16%; +58 K) in 18 lowest reported temperatures of growth, against 47 K for guessing, and by 267 K (50%; +255 K) in 8 of decomposition, or 126 K (24%; +37 K) with graphite, against 86 K. Temperatures outside 50 to 650 °C count as those ends, and without graphite 9 of the 15 precursors didn't decompose below 650 °C. Most of the processes that grew the metal burn the ligands of Ru, Rh or Ir, and none confirms the model's growth from a chloride, or of a silicide or an aluminide. The model also missed our pass mark on published processes for Co, Cu, Ni, Pt, W and four nitrides, with no silicide or aluminide among them. They were listed beforehand, but the model was then changed after runs on closely related cycles, and a few weren't calculated. In rev-vdW-DF2 it grew the metal in 13 of 15 that did (7 if every adsorbate crowds every other, and 4 in RPBE), though two of those were only a Cu precursor's own decomposition. The count stayed at 13 until more of nitrogen's steps were added, which made it 14, but that came after these results had been seen, so the gain is no test. It grew the metal in just 2 of 12 more that had been set aside as poorer tests. It grew a conducting nitride in 2 of 10 that did, and only from 450 °C. Of 28 that gave an oxide, another nitride or nothing, it wrongly grew the conductor in 11 (4 with that crowding), and nothing in 14. With O₂ or O₃ as the only co-reactant, all 12 processes of Co, Cu, Ni and W really gave oxides, but it gave the metal in 7. It was off by a mean 122 K (23% of the absolute temperature; +89 K with its sign) in 11 lowest reported temperatures of growth, most of all on the nitrides, against 79 K for guessing their median. In 11 temperatures of decomposition, many only bounds and none on Cu or Ni, it was off by 264 K (51%; +264 K), or 135 K (26%; +84 K) with graphite, against 66 K. Those figures count as 650 °C the 2 that didn't grow below that, and the 7 that didn't decompose (1 with graphite)."], "members": [{"member": "Mo(110)", "note": "Perhaps lower in RPBE. The precursor's carbon has no sink in the model's main runs, so any that stays shuts the face, and limits the growth by assumption. A lack of deposition by the precursor alone, or a window's upper end, is therefore no sign that it's stable. In the other limit, if its carbon can also become graphite with no barrier, which may be too easy, the precursor alone first goes on depositing at 150 °C in rev-vdW-DF2. Only bare C atoms and chains become graphite, so any other fragments can jam the face, and delay that by over 100 K.", "rev-vdW-DF2": 423.0, "r²SCAN+rVV10": 423.0, "optB88-vdW": 423.0}, {"member": "Mo(111)", "note": "No temperature can be given in RPBE. The precursor's carbon has no sink in the model's main runs, so any that stays shuts the face, and limits the growth by assumption. A lack of deposition by the precursor alone, or a window's upper end, is therefore no sign that it's stable. In the other limit, if its carbon can also become graphite with no barrier, which may be too easy, the precursor alone first goes on depositing at 250 °C in rev-vdW-DF2. Only bare C atoms and chains become graphite, so any other fragments can jam the face, and delay that by over 100 K.", "optB88-vdW": 498.0}, {"member": "Mo(321)", "note": "In the model all sites are alike, and each fragment and top has the best place that was found, so on this face every site can act as the step's edge, and the terraces have no paths of their own. As the precursor lands, a ligand already lets go of much of its hold on the metal, so its binding includes that, and its first barriers aren't those of the whole molecule. Whether a search finds such a form is partly chance, and can make similar precursors' binding differ by over 2 eV. The precursor's carbon has no sink in the model's main runs, so any that stays shuts the face, and limits the growth by assumption. A lack of deposition by the precursor alone, or a window's upper end, is therefore no sign that it's stable. In the other limit, if its carbon can also become graphite with no barrier, which may be too easy, the precursor alone first goes on depositing at 150 °C in rev-vdW-DF2. Only bare C atoms and chains become graphite, so any other fragments can jam the face, and delay that by over 100 K. Near or below the simulated amounts of C*, DFT's layers rebuild the face or react, so their saturation is unsure, and a real face may go on reacting.", "rev-vdW-DF2": 423.0, "r²SCAN+rVV10": 473.0, "optB88-vdW": 448.0}]}, {"quantity": "the width of the film's window of self-limited growth up to 400 °C, in K (25 for each temperature in it)", "methods_and_checks": ["Our own mean-field simulations of thermal ALD on one face of the film, every 25 °C from 50 to 650 °C, with rate constants from plane-wave DFT: rev-vdW-DF2's structures and vibrations, and each functional's single points. Doses are 10 Pa of the precursor for 2 s and 100 Pa of each co-reactant for 10 s. optB88-vdW is close kin to rev-vdW-DF2, and RPBE has no dispersion, which can give a molecule a false barrier to landing. The model has only the film's own surface and buries free carbon only where a quantity says so, so it can miss the decomposition that ends a real window. It assumes that by-products never return, so that an uphill cycle can run, that a dose of Si or B limits itself, and that just one layer of a compound film can react in a cycle, and mixes freely. It also assumes that H and a co-reactant's own species don't crowd the precursor's, though in DFT's layers they do. Many windows rest on that, so a note gives rev-vdW-DF2's value with shared crowding where it differs. Each cycle has its own list of steps, whose choice can change a carbon-bearing precursor's growth hundreds of times, and decide whether there is any. A full layer can jam, since a step's products need their whole size in it, which can give a false lack of growth. Growth can be very sensitive to those sizes: making one residue 7% smaller cut one cycle's a hundredfold, and giving fragments that differ only in H their own sizes, in place of one, moved some onsets by over 200 K, in several functionals alike. Growth counts as the film's where it's near its composition, the precursor doesn't go on depositing with its residues, and no one foreign solid stays favoured, with over one atom a nm² of its foreign elements on the face, through all the doses (in unlimited growth, the precursor's) of the last cycle, or of most of the last ones where they swing. One usually is after some dose, so a real film may be impure. Growth doesn't count as self-limited where a longer dose of the precursor, or of a co-reactant with Al or Zn, was found to raise the deposit steeply, to several layers. All four functionals put every checked deposition from a halide, a carbonyl or RuO4 too far uphill, by about half of its enthalpy's mean size, so a lack of growth, or etching, may be false even where they agree. This model missed our pass mark against published processes (70% of each outcome right, and temperatures within 50 K, better than guessing their median and 75% in order). So did an earlier version, whose cases guided its changes. It ran at its own doses, on flat faces, and is fitted to no case, but wasn't built blind to any. Growth counted, self-limited or not, at any temperature that the paper tried, unless one foreign solid stayed favoured. The figures are rev-vdW-DF2's. Its new cases are too few for a pass. Of 6 processes that grew the metal, it grew it in 3, but all of those are just old cases with one more dose. In 6 that grew an oxide or a nitride, it grew no metal, but nothing else either. For 7 precursors, its temperatures of decomposition were a mean 219 K from the published ones (42% of the absolute temperature; +162 K with its sign), or 120 K (23%; +40 K) if their carbon can become graphite, against 85 K for guessing their median. Many of the published ones are only upper bounds, and one is disputed. On the old cases, which are no test of the changes, it grew the metal in 19 of the 24 that did (RPBE in 4, and rev-vdW-DF2 in 2 if every adsorbate crowds every other), and wrongly in 3 of the 11 that didn't. It was off by 78 K (16%; +58 K) in 18 lowest reported temperatures of growth, against 47 K for guessing, and by 267 K (50%; +255 K) in 8 of decomposition, or 126 K (24%; +37 K) with graphite, against 86 K. Temperatures outside 50 to 650 °C count as those ends, and without graphite 9 of the 15 precursors didn't decompose below 650 °C. Most of the processes that grew the metal burn the ligands of Ru, Rh or Ir, and none confirms the model's growth from a chloride, or of a silicide or an aluminide. The model also missed our pass mark on published processes for Co, Cu, Ni, Pt, W and four nitrides, with no silicide or aluminide among them. They were listed beforehand, but the model was then changed after runs on closely related cycles, and a few weren't calculated. In rev-vdW-DF2 it grew the metal in 13 of 15 that did (7 if every adsorbate crowds every other, and 4 in RPBE), though two of those were only a Cu precursor's own decomposition. The count stayed at 13 until more of nitrogen's steps were added, which made it 14, but that came after these results had been seen, so the gain is no test. It grew the metal in just 2 of 12 more that had been set aside as poorer tests. It grew a conducting nitride in 2 of 10 that did, and only from 450 °C. Of 28 that gave an oxide, another nitride or nothing, it wrongly grew the conductor in 11 (4 with that crowding), and nothing in 14. With O₂ or O₃ as the only co-reactant, all 12 processes of Co, Cu, Ni and W really gave oxides, but it gave the metal in 7. It was off by a mean 122 K (23% of the absolute temperature; +89 K with its sign) in 11 lowest reported temperatures of growth, most of all on the nitrides, against 79 K for guessing their median. In 11 temperatures of decomposition, many only bounds and none on Cu or Ni, it was off by 264 K (51%; +264 K), or 135 K (26%; +84 K) with graphite, against 66 K. Those figures count as 650 °C the 2 that didn't grow below that, and the 7 that didn't decompose (1 with graphite)."], "members": [{"member": "Mo(110)", "note": "With O2 or O3 alone, all 12 checked published processes of Co, Cu, Ni and W gave oxides, which can't grow in these cycles, so the growth of metallic Mo is probably false. The precursor's carbon has no sink in the model's main runs, so any that stays shuts the face, and limits the growth by assumption. A lack of deposition by the precursor alone, or a window's upper end, is therefore no sign that it's stable. In the other limit, if its carbon can also become graphite with no barrier, which may be too easy, the precursor alone first goes on depositing at 150 °C in rev-vdW-DF2. Only bare C atoms and chains become graphite, so any other fragments can jam the face, and delay that by over 100 K. Growth counts as self-limited at 525 to 650 °C in rev-vdW-DF2; 575 to 650 °C in r²SCAN+rVV10, though it's unlimited at a lower temperature. Only thresholds tell the two apart, so it may still rise in step with the dose. Growth counts as self-limited at 325 to 400 °C in RPBE, but may not be saturated, since at up to 100 K less the deposit rises steeply with a longer dose. Near or below the simulated amounts of O*, DFT's layers rebuild the face or react, so their saturation is unsure, and a real face may go on reacting.", "rev-vdW-DF2": 0.0, "r²SCAN+rVV10": 0.0, "optB88-vdW": 0.0, "RPBE": 0.0}, {"member": "Mo(111)", "note": "With shared crowding, 0 K. The precursor's own deposition leaves 50 K of rev-vdW-DF2's window if its carbon can also become graphite with no barrier. At 350 °C rev-vdW-DF2 favours solid C after Mo(C6H6)2, by 0.58 eV an atom; and MoO2 after O2, by 1.55 eV an atom. The model keeps such atoms on top, for another dose to remove, so a real film may be less pure, or that solid. With O2 or O3 alone, all 12 checked published processes of Co, Cu, Ni and W gave oxides, which can't grow in these cycles, so the growth of metallic Mo is probably false. The precursor's carbon has no sink in the model's main runs, so any that stays shuts the face, and limits the growth by assumption. A lack of deposition by the precursor alone, or a window's upper end, is therefore no sign that it's stable. In the other limit, if its carbon can also become graphite with no barrier, which may be too easy, the precursor alone first goes on depositing at 250 °C in rev-vdW-DF2. Only bare C atoms and chains become graphite, so any other fragments can jam the face, and delay that by over 100 K. MoO3 leaves as fast as its vapour pressure in the model allows at 625 to 650 °C in rev-vdW-DF2; 350 °C in RPBE. That rate is an upper bound, and the pressure can be several powers of ten off, so any etching, onset or end of growth there is unsure. Up to 400 °C the film is etched as MoO3 in only some functionals (350 °C in RPBE), so that may be their error. At 350 °C that gas's vapour pressure is about 1e-16 Pa in rev-vdW-DF2, 1e-20 Pa in r²SCAN+rVV10, 1e-17 Pa in optB88-vdW and 1e-5 Pa in RPBE. Near or below the simulated amounts of O*, DFT's layers rebuild the face or react, so their saturation is unsure, and a real face may go on reacting.", "rev-vdW-DF2": 125.0, "r²SCAN+rVV10": 75.0, "optB88-vdW": 75.0, "RPBE": 0.0}, {"member": "Mo(321)", "note": "With shared crowding, 0 K. The precursor's own deposition leaves 0 K of rev-vdW-DF2's window if its carbon can also become graphite with no barrier. At 375 °C rev-vdW-DF2 favours solid C after Mo(C6H6)2, by 0.42 eV an atom; and MoO2 after O2, by 1.53 eV an atom. The model keeps such atoms on top, for another dose to remove, so a real film may be less pure, or that solid. With O2 or O3 alone, all 12 checked published processes of Co, Cu, Ni and W gave oxides, which can't grow in these cycles, so the growth of metallic Mo is probably false. In the model all sites are alike, and each fragment and top has the best place that was found, so on this face every site can act as the step's edge, and the terraces have no paths of their own. As the precursor lands, a ligand already lets go of much of its hold on the metal, so its binding includes that, and its first barriers aren't those of the whole molecule. Whether a search finds such a form is partly chance, and can make similar precursors' binding differ by over 2 eV. The precursor's carbon has no sink in the model's main runs, so any that stays shuts the face, and limits the growth by assumption. A lack of deposition by the precursor alone, or a window's upper end, is therefore no sign that it's stable. In the other limit, if its carbon can also become graphite with no barrier, which may be too easy, the precursor alone first goes on depositing at 150 °C in rev-vdW-DF2. Only bare C atoms and chains become graphite, so any other fragments can jam the face, and delay that by over 100 K. MoO3 leaves as fast as its vapour pressure in the model allows at 300 to 350 °C in RPBE. That rate is an upper bound, and the pressure can be several powers of ten off, so any etching, onset or end of growth there is unsure. Near or below the simulated amounts of C* and O*, DFT's layers rebuild the face or react, so their saturation is unsure, and a real face may go on reacting.", "rev-vdW-DF2": 75.0, "r²SCAN+rVV10": 25.0, "optB88-vdW": 50.0, "RPBE": 75.0}], "agreement": {"margin": 25.0, "all methods but RPBE": {"on_each_member's_sign": {"agree": 1, "disagree": 0, "too_close_to_tell": 2}, "on_each_pair's_order": {"agree": 1, "disagree": 0, "too_close_to_tell": 2}}, "all methods": {"on_each_member's_sign": {"agree": 0, "disagree": 0, "too_close_to_tell": 3}, "on_each_pair's_order": {"agree": 0, "disagree": 1, "too_close_to_tell": 2}}, "r²SCAN+rVV10 against rev-vdW-DF2": {"on_each_member's_sign": {"agree": 1, "disagree": 0, "too_close_to_tell": 2}, "on_each_pair's_order": {"agree": 2, "disagree": 0, "too_close_to_tell": 1}, "mean_difference": -33.3, "mean_absolute_difference_as_percent_of_the_mean_size": 50.0, "mean_absolute_difference_in_changes_between_members_as_percent_of_their_mean_size": 40.0}, "optB88-vdW against rev-vdW-DF2": {"on_each_member's_sign": {"agree": 2, "disagree": 0, "too_close_to_tell": 1}, "on_each_pair's_order": {"agree": 2, "disagree": 0, "too_close_to_tell": 1}, "mean_difference": -25.0, "mean_absolute_difference_as_percent_of_the_mean_size": 37.5, "mean_absolute_difference_in_changes_between_members_as_percent_of_their_mean_size": 40.0}, "RPBE against rev-vdW-DF2": {"on_each_member's_sign": {"agree": 1, "disagree": 0, "too_close_to_tell": 2}, "on_each_pair's_order": {"agree": 1, "disagree": 1, "too_close_to_tell": 1}, "mean_difference": -41.7, "mean_absolute_difference_as_percent_of_the_mean_size": 62.5, "mean_absolute_difference_in_changes_between_members_as_percent_of_their_mean_size": 100.0}}}]}